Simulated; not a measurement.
{"property": "local vibrational modes of a defect", "host": "diamond", "formula": "C", "defect": "an interstitial H", "symbol": "H_i", "charge": "+1", "space_group_of_the_host": "Fd-3m", "series": ["Local modes of an interstitial atom in diamond", "Local modes of H_i in diamond, by charge", "Local modes of H_i(+1) across hosts"], "method": "Every value is calculated by DFT, and not measured, in the plane-wave PAW program VASP 6.6.1, and is in the meta-GGA r²SCAN unless it's under another method's name. The cell has 216 sites, on the lattice of r²SCAN in our DFT code, with one mean-value k-point, a cutoff of 500 eV and the PAW files C_GW_new and H_GW. Its charge has a uniform background, and its forces no correction for that. Each run began with a rough one in PBEsol, from neutral atoms, whose mismatch in charge can set off a BRMIX warning there. The form and spin that it starts from were the lowest at this charge in HSE06, in a search of many sites, shapes and spins in our DFT code, on an earlier build, in which this charge is stable for some Fermi levels. That leaves out states whose carrier spreads into the host's bands. Such a search misses a lower form in about 4% of cases. r²SCAN relaxed that start, and moved the light atom (H#1) by ±0.02 Å along three axes. The other force constants began as the perfect supercell's in r²SCAN, with guessed springs for new bonds. Those that a local mode needs were then calculated, by further moves along it, until at least 95% of it lay along calculated moves. That analysis is by our own code. To compare methods, r²SCAN, the screened hybrid HSE06 and the GGAs PBEsol and RPBE were each set to relax the defect in a cell of 96 sites with one k-point, and to move it there along the highest of those modes, up to three (only the highest of a degenerate set), allowing for a small change in their shape. All keep that one lattice. Each method's own would change its values. A stretch's anharmonic levels solve Schrödinger's equation on r²SCAN's curve along that mode alone. That leaves out its coupling to bends, rotation and the neighbours' own motion, which matters most for H between two atoms or in a strong hydrogen bond. There is no dispersion term, spin–orbit coupling, temperature or zero-point expansion of the lattice.", "lab_check": "For modes of H, r²SCAN passed a check against 43 measured lines, mostly stretches, in Si, Ge, III–V and II–VI compounds and oxides. Taking the anharmonic fundamental where one is given, it was 3.3% off on average and 12% at worst, and its changes between defects in one host were 15% off, with the right sign in all 61 that were over 3%. Ten of those stretches have only a harmonic value, which was 5% too high on average. With the same anharmonic shifts, HSE06 was about 4% off (mostly too high), PBEsol 6% (mostly too low) and RPBE 3%. Over both H and heavier atoms, 45 isotope shifts were 4.6% off. Most of the measured lines were read in abstracts, reviews and tables, and no mode in a gap of the host's bands was among them.", "known_error": "Most defects' modes in such crystals differ by under 3% between this cell and a smaller one. But among those for which the smaller was given up, as here, they differed by up to 15%, and no cell larger than this one was tried. Harder PAW files at 950 eV changed 115 defects' modes by 0.5% on average and 7% at most. Moving every atom changed three defects' by at most 0.2%. A mode near a band's edge can count as local in one cell and not in another, and one can be missed if it's weakly localised, above all in a gap, or if it lies mostly on a displaced neighbour. Under 1,000 cm⁻¹ HSE06's values, which come from its forces, are now and then rough. ", "definitions": "A local mode here lies outside the perfect crystal's phonon bands (over 1% above their top, or in a gap and 2.5% clear of them), and has at least 30% of its kinetic energy on the light atoms and their neighbours. The defect's other atoms may have modes of their own, which are given apart, and only where they were calculated and lie over 2% above the bands. The point group is that of the atoms within about 3 Å of the defect, to 0.05 Å. Modes that it makes degenerate are given as one, at their mean, since the cell's shape and its k-points can split them, and can lower the point group too. Wavenumbers are harmonic unless they're called anharmonic, and are for each element's commonest isotope. Whether a mode shows in infrared absorption or Raman scattering isn't calculated. A light atom's force constants and own wavenumbers are with every other atom held, along its three principal axes, and aren't lines of a spectrum. Its quartiles are those of the wavenumbers among which its kinetic energy along that axis is shared once all atoms move. Inside the host's bands these are rough, since they rest mostly on the perfect crystal's force constants, and are no sharp lines. A small v is a vacancy.", "notes": ["A smaller cell, of 96 sites, was tried first and given up. A light atom's bond came out 1.1% off the search's."], "structure_in_r²SCAN": {"shape": "One H lies between the sites, with 2 C at 1.13 to 1.14 Å. Of the host's other atoms, these have drawn apart: C–C from 1.54 to 2.06 Å.", "point_group": "C1, but within 0.15 Å of C2", "atoms_Å": {"H#1": "0.000 0.000 0.000", "C#2": "-0.286 -0.947 0.549", "C#3": "0.907 0.246 -0.637"}, "largest_force_left_eV/Å": 0.006}, "electrons_in_r²SCAN": {"net_spin_μB": 0, "least_gap_within_one_spin_at_the_k_point_eV": 2.12, "energies_of_other_net_spins_above_it_unrelaxed_with_96_sites_and_one_k_point_eV": {"2 μB": 2.72}}, "top_of_the_host's_phonon_bands_in_r²SCAN": "1349 cm⁻¹, from the force constants of a perfect cell of 216 sites.", "local_modes": [{"r²SCAN_wavenumber_cm⁻¹": 3081, "degeneracy": 1, "lies": "128% above the host's phonon bands", "motion": "H#1 moves to and fro between C#2 and C#3, lengthening one distance as it shortens the other: an asymmetric stretch.", "shares_of_its_kinetic_energy": {"H#1": 0.97}, "moves_for_a_longest_of_1": {"H#1": "0.57 0.59 -0.57"}, "changes_of_bonds_with_those_moves": {"H#1–C#2": 0.95, "H#1–C#3": -0.93}, "direction_of_H#1's_move": "1° from a ⟨111⟩ direction", "isotopes_in_r²SCAN": [{"change": "D in place of H at H#1", "wavenumber_cm⁻¹": 2214, "shift_cm⁻¹": -866.8, "ratio_of_H's_to_D's": 1.391}], "anharmonic_in_r²SCAN": {"fundamental_cm⁻¹": "not given, as the stretch pulls on the neighbours too hard for one coordinate to describe it, which makes its harmonic value rough too", "change_in_C#2–H#1_in_Å_and_energy_in_eV": ["-0.248 1.469", "-0.124 0.325", "0.000 0.000", "0.124 0.318", "0.248 1.410"]}, "by_method_with_96_sites_and_one_k_point_cm⁻¹": {"r²SCAN": 3069, "HSE06": 2868, "PBEsol": 2652, "RPBE": 2874}, "methods'_range_as_%_of_their_mean": 14.5}, {"r²SCAN_wavenumber_cm⁻¹": 1883, "degeneracy": 1, "lies": "40% above the host's phonon bands", "shares_of_its_kinetic_energy": {"H#1": 0.71, "C#3": 0.14, "C#2": 0.13}, "moves_for_a_longest_of_1": {"H#1": "-0.67 0.74 0.10", "C#2": "-0.04 -0.10 0.07", "C#3": "0.09 0.03 -0.08"}, "changes_of_bonds_with_those_moves": {"H#1–C#2": 0.53, "H#1–C#3": 0.56}, "direction_of_H#1's_move": "7° from a ⟨110⟩ direction", "isotopes_in_r²SCAN": [{"change": "D in place of H at H#1", "wavenumber_cm⁻¹": 1531, "shift_cm⁻¹": -352.0, "ratio_of_H's_to_D's": 1.23}], "by_method_with_96_sites_and_one_k_point_cm⁻¹": {"r²SCAN": 1852, "HSE06": 1989, "PBEsol": 1958, "RPBE": 1904}, "methods'_range_as_%_of_their_mean": 7.1}], "light_atoms_in_r²SCAN": [{"atom": "H#1", "neighbours_Å": {"C#2": 1.131, "C#3": 1.135}, "angle_between_them_°": 131, "principal_axes": [{"axis": "-0.57 -0.59 0.57", "force_constant_eV/Å²": 34.2, "own_wavenumber_cm⁻¹": 3039, "quartiles_cm⁻¹": [3080, 3080, 3080]}, {"axis": "-0.66 0.74 0.10", "force_constant_eV/Å²": 9.81, "own_wavenumber_cm⁻¹": 1627, "quartiles_cm⁻¹": [1030, 1880, 1880]}, {"axis": "0.48 0.32 0.82", "force_constant_eV/Å²": 0.62, "own_wavenumber_cm⁻¹": 410, "quartiles_cm⁻¹": [180, 180, 180]}], "harmonic_zero_point_energy_saved_by_D_meV": 86}], "bonds_by_method_with_96_sites_and_one_k_point_Å": {"mean from H#1 to C#2 and C#3": {"r²SCAN": 1.135, "HSE06": 1.148, "PBEsol": 1.167, "RPBE": 1.148}}, "host_crystal": {"primitive_cell_Å": ["0.0000 1.7799 -1.7799", "-1.7799 -1.7799 0.0000", "0.0000 1.7799 1.7799"], "supercell_matrices": {"216 sites": [[-3, 0, 3], [-3, 0, -3], [-3, -6, -3]], "96 sites": [[2, 4, 4], [0, 4, 1], [-2, 0, 3]]}}, "run_times": ["r²SCAN relaxation, force constants and local modes, in VASP, in the small cell (97 atoms): 1,825 s on 16 vCPUs (Intel Xeon).", "r²SCAN relaxation, force constants and local modes, in VASP, in the main cell (217 atoms): 3,018 s on 16 vCPUs (AMD EPYC).", "r²SCAN relaxation and displacements, in VASP, in the small cell (97 atoms): 949 s on 16 vCPUs (AMD EPYC).", "HSE06 relaxation and displacements, in VASP, in the small cell (97 atoms): 1,512 s on 16 vCPUs (AMD EPYC).", "PBEsol relaxation and displacements, in VASP, in the small cell (97 atoms): 248 s on 16 vCPUs (AMD EPYC).", "RPBE relaxation and displacements, in VASP, in the small cell (97 atoms): 312 s on 16 vCPUs (Intel Xeon).", "r²SCAN single point at another spin, in VASP, in the small cell (97 atoms): 120 s on 16 vCPUs (AMD EPYC)."]}